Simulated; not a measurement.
{"property": "nucleation of a metal on a surface: a small cluster, flat against heaped", "metal": "Fe", "atoms": 3, "substrate": "α-cristobalite SiO₂(101) with 4.9 single silanols per nm²", "series": ["Fe clusters on α-cristobalite SiO₂(101) with 4.9 single silanols per nm², by the number of atoms", "Clusters of 3 atoms on α-cristobalite SiO₂(101) with 4.9 single silanols per nm², by the metal", "Clusters of 3 Fe atoms, by the substrate"], "slab": "The slab was cut from the bulk crystal, with two sheets of tetrahedra. Its lowest layers are held at the bulk's places, and their cut bonds are capped with H. Its top was annealed with the learned potential PET-MAD-S 1.6, and r²SCAN+rVV10 then chose among several forms. Its cell has 112 atoms.", "method": "Plane-wave PAW DFT, with a dipole correction, a 2×2 k-mesh and 0.03 eV of Gaussian smearing, from which the energies are extrapolated to none. r²SCAN+rVV10 (cutoff 570 eV) chose the structures. PBEsol (510 eV) and rev-vdW-DF2 (510 eV) relaxed those again wherever they give a value, with no wider search. All are on r²SCAN+rVV10's lattice. In the DFT code each final energy had a search for lower electronic states with collinear spins, which doesn't try every magnetic order. There is no spin–orbit, zero-point or thermal term, and no vibrations were calculated. The free atom is in each method's lowest state, which needn't be the real atom's.", "search": "The learned potentials PET-MAD-S v1.6.0 and PET-OMat-S v1.0.0 (with D3) and a third one relaxed 390 random, grown and altered starts, and any that split or came within 4.3 Å of its periodic image was dropped. r²SCAN+rVV10 at 450 eV on a 1×1 k-mesh shifted off Γ began to relax 21 of their low structures, and went on with 9, of which 4 had the full settings. A potential also chose some of the relaxations' steps, but every structure here ends on DFT's own forces (at most 0.06 eV/Å, or 0.08 in the other relaxed methods).", "definitions": "A cluster is heaped if an atom sits on top of others, or stands over 1.2 Å above one and clearly further from the slab, so an upright one counts. Any other is called flat, and can be tilted, puckered or even three-dimensional. Either may be a saddle. One under which a bond of the slab has parted counts apart, as reacted. Reactions, alloying and defects weren't searched for. But for their difference, the energies are of the lower of flat and heaped, and a positive binding is a gain.", "known_errors": "This method missed our own marks against measurements. In r²SCAN+rVV10, dimers' binding on metals had a median error of 47% (0.09 eV; always guessing the measured median gives 34%), too strong in 6 of 14, with the right sign in 10 of 11 changes over 0.1 eV. Lone atoms' binding, nearly all on metals, had a median error of 26% (0.53 eV; always guessing the measured median gives 15%), too strong in 21 of 26, with the right sign in 48 of 62 changes over 0.1 eV. Whether the flat cluster of six is the lower gave the observed wetting in 50 of 59 pairs, and wrongly said 'wets' in 9 and 'does not wet' in 0, while guessing that metals alone are wetted gets 50. No nitride, silica or passivated face was among these. A search of twice the effort from another seed, on 25 random pairs of this sort, ended over 0.1 eV lower for 8 of 129 structures and as much higher for 1 (by at most 1.2 eV, or 11% of that one's binding against free atoms). It found 6 forms that the first hadn't, and missed 3. With a denser mesh (and a metal one layer thicker) or a wider sheet, the binding per atom of 12 clusters of four against free atoms moved by at most 0.09 eV (2%). Heaped less flat moved by at most 0.11 eV (10% of its mean size), but for one case whose new search missed the lowest heap, by 2.0 eV.", "doubts": ["Some of these results are doubtful; see the notes after them."], "energies_eV": {"heaped less flat, for the whole cluster (positive if flat is lower)": {"r²SCAN+rVV10": -0.02, "PBEsol": -0.05, "rev-vdW-DF2": -0.03}, "binding per atom, against lone adatoms": {"r²SCAN+rVV10": 1.07, "PBEsol": 1.66, "rev-vdW-DF2": 1.43}, "binding of the last atom, against a lone adatom": {"r²SCAN+rVV10": 1.99, "PBEsol": 2.39, "rev-vdW-DF2": 2.09}, "energy per atom over the bulk metal": {"r²SCAN+rVV10": 3.0, "PBEsol": 3.23, "rev-vdW-DF2": 2.95}, "binding per atom, against free atoms": {"r²SCAN+rVV10": 1.89, "PBEsol": 2.43, "rev-vdW-DF2": 2.08}}, "agreement_on_the_sign": {"heaped less flat, for the whole cluster (positive if flat is lower)": "too close to tell, as a value is within 0.05 eV of zero", "binding per atom, against lone adatoms": "all 3 methods agree"}, "reacted_over_the_lowest_intact_in_r²SCAN+rVV10_eV": -1.5, "structures_in_r²SCAN+rVV10": {"surface_cell_ang": [[12.86, 0.0], [-2.05, 12.69]], "flat": {"shape": "planar", "raised_atoms": 0, "distances_between_neighbours_ang": [2.19, 2.28, 2.29], "each_atom's_nearest_in_the_slab_ang": ["H 2.92, O 3.15", "O 2.12", "O 2.09"], "heights_over_the_clean_slab's_highest_atom_but_H_ang": [1.56, 1.16, 1.12], "largest_move_of_a_slab_atom_but_H_ang": 0.46, "bader_charge_e": 0.21, "atoms'_Hirshfeld_moments_muB": [3.6, 3.1, 3.0], "moment_of_the_cell_muB": 10.0, "highest_filled_and_lowest_empty_level_on_the_mesh_from_the_vacuum_eV": [-3.54, -2.45], "binding_within_the_cluster_lifted_off_and_frozen_eV": 4.28, "binding_of_that_frozen_cluster_to_the_slab_eV": 1.35, "distance_to_its_periodic_image_ang": 10.8, "atoms_from_its_middle_ang": ["Fe -0.82 -1.02 0.28", "Fe -0.44 1.20 -0.12", "Fe 1.26 -0.18 -0.16"], "nearest_slab_atoms_ang": ["O 2.69 -0.85 -1.53", "O -1.36 2.42 -1.59", "H 1.76 2.21 -0.80", "H 3.63 -0.69 -1.31", "H -1.46 3.38 -1.45", "H -2.66 -3.16 -0.46", "O -1.71 -1.86 -2.63", "O -0.57 0.50 -3.23", "Si -1.46 1.83 -3.14", "Si 2.38 -1.37 -3.07"]}, "heaped": {"shape": "planar", "raised_atoms": 2, "distances_between_neighbours_ang": [2.23, 2.24, 2.29], "each_atom's_nearest_in_the_slab_ang": ["O 2.14, O 2.17", "H 2.38", "H 3.30"], "heights_over_the_clean_slab's_highest_atom_but_H_ang": [0.82, 2.09, 3.04], "largest_move_of_a_slab_atom_but_H_ang": 0.27, "bader_charge_e": 0.16, "atoms'_Hirshfeld_moments_muB": [2.9, 3.4, 3.6], "moment_of_the_cell_muB": 10.0, "highest_filled_and_lowest_empty_level_on_the_mesh_from_the_vacuum_eV": [-3.61, -2.47], "binding_within_the_cluster_lifted_off_and_frozen_eV": 4.3, "binding_of_that_frozen_cluster_to_the_slab_eV": 1.36, "distance_to_its_periodic_image_ang": 10.9, "atoms_from_its_middle_ang": ["Fe 0.52 0.14 -1.16", "Fe -1.28 -0.24 0.11", "Fe 0.77 0.09 1.06"], "nearest_slab_atoms_ang": ["O 1.59 -1.33 -2.29", "O 1.33 1.99 -1.97", "H -1.76 1.34 -1.61", "H 1.62 2.39 -1.15", "H 2.49 -1.38 -1.92", "O -2.19 1.89 -2.33"]}, "reacted": {"shape": "planar", "distances_between_neighbours_ang": [2.17, 2.3, 2.48], "each_atom's_nearest_in_the_slab_ang": ["H 1.80, O 1.93, O 2.15", "H 1.71, O 1.93", "H 1.78, O 2.02"], "heights_over_the_clean_slab's_highest_atom_but_H_ang": [0.5, 0.93, -0.16], "slab_bonds_parted": {"H–O": 1}, "largest_move_of_a_slab_atom_but_H_ang": 1.01, "bader_charge_e": 1.57, "atoms'_Hirshfeld_moments_muB": [3.0, 2.4, 2.8], "moment_of_the_cell_muB": 8.0, "highest_filled_and_lowest_empty_level_on_the_mesh_from_the_vacuum_eV": [-3.6, -2.47], "distance_to_its_periodic_image_ang": 10.6, "atoms_from_its_middle_ang": ["Fe -1.42 -0.04 0.07", "Fe 0.87 -0.90 0.51", "Fe 0.55 0.95 -0.58"], "nearest_slab_atoms_ang": ["H 0.01 0.48 1.05", "O -2.52 1.45 -0.45", "O 2.27 -2.01 -0.23", "O 0.79 0.17 -2.43", "O -2.17 -1.94 -0.62", "Si 1.90 -0.93 -1.61", "H 2.08 -2.95 -0.40", "O -0.61 3.09 -1.63", "H -2.44 -2.56 0.07", "Si -2.00 2.19 -1.76", "Si -0.61 -0.01 -3.25", "O 3.27 -0.05 -1.71", "O -1.69 1.16 -2.99", "O 1.83 3.39 -2.41", "H -4.44 1.33 -0.49"]}}, "lone_adatom": {"binding_against_the_free_atom_eV": {"r²SCAN+rVV10": 0.81, "PBEsol": 0.77, "rev-vdW-DF2": 0.66}, "in_r²SCAN+rVV10": {"each_atom's_nearest_in_the_slab_ang": ["O 2.05"], "heights_over_the_clean_slab's_highest_atom_but_H_ang": [1.07], "largest_move_of_a_slab_atom_but_H_ang": 0.45, "bader_charge_e": 0.14, "atoms'_Hirshfeld_moments_muB": [3.9], "moment_of_the_cell_muB": 4.0, "highest_filled_and_lowest_empty_level_on_the_mesh_from_the_vacuum_eV": [-4.46, -2.53]}}, "free_atom's_unpaired_electrons": {"r²SCAN+rVV10": 4.0, "PBEsol": 4.0, "rev-vdW-DF2": 4.0, "HSE06+D3(BJ)": 4.0}, "bulk_metal_cohesive_energy_eV": {"r²SCAN+rVV10": 4.88, "PBEsol": 5.66, "rev-vdW-DF2": 5.03}, "clean_slab_in_r²SCAN+rVV10": {"band_edges_from_the_vacuum_on_a_2x2_mesh_through_Gamma_eV": [-8.31, -1.59]}, "other_runs": "Those of the lone adatom, the clean slab and the other references are in this pair's record of two atoms, and each smaller cluster's in its own.", "notes_on_the_results": {"doubts": ["Under the flat cluster of 2, a slab atom over 4.5 Å away moved by 1.4 Å, so its energy may include a change of the surface itself.", "Under the flat cluster, a slab atom over 4.5 Å away moved by 1.4 Å, so its energy may include a change of the surface itself.", "With 2 and 3 Fe a reacted structure lies lower in r²SCAN+rVV10, so the intact ones that the energies use are only metastable.", "The program questioned the state or energy of the lone adatom in HSE06+D3(BJ) (dispersion_reference_change)."]}, "run_times": ["relaxations with a learned potential, and not DFT, 4 runs (115 atoms): 1 to 23 s each on one shared H100.", "search for a cluster's structures on the learned potential PET-MAD-S v1.6.0 (115 atoms): 644 s on 8 vCPUs (Intel Xeon).", "search for a cluster's structures on the learned potential PET-OMat-S v1.0.0 (115 atoms): 1,335 s on 8 vCPUs (AMD EPYC).", "r²SCAN+rVV10 points of a first look at a cluster, in the DFT code, 9 runs (115 atoms): 156 to 704 s each on 8 vCPUs (AMD EPYC, AMD EPYC 9755, Intel Xeon).", "r²SCAN+rVV10 points of a first look at a cluster (first steps chosen on PET-MAD-S v1.6.0, corrected to them), in the DFT code, 7 runs (115 atoms): 136 to 324 s each on 8 vCPUs (AMD EPYC, AMD EPYC 9755).", "r²SCAN+rVV10 points of a first look at a cluster (first steps chosen on PET-OMat-S v1.0.0, corrected to them), in the DFT code, 5 runs (115 atoms): 414 to 703 s each on 8 vCPUs (AMD EPYC, AMD EPYC 9755, Intel Xeon).", "r²SCAN+rVV10 points that relax a cluster, in the DFT code, 7 runs (115 atoms): 190 to 568 s each on 8 vCPUs (AMD EPYC, Intel Xeon).", "r²SCAN+rVV10 points that relax a cluster (first steps chosen on PET-OMat-S v1.0.0, corrected to them), in the DFT code (115 atoms): 457 s on 8 vCPUs (AMD EPYC).", "r²SCAN+rVV10 points that relax a cluster (first steps chosen on PET-MAD-S v1.6.0, corrected to them), in the DFT code (115 atoms): 657 s on 8 vCPUs (Intel Xeon).", "r²SCAN+rVV10 points that relax a cluster, with the search for lower states, in the DFT code, 3 runs (115 atoms): 645 to 2,107 s each on 16 vCPUs (AMD EPYC, Intel Xeon).", "r²SCAN+rVV10 points that relax a cluster, with the search for lower states (first steps chosen on PET-MAD-S v1.6.0, corrected to them), in the DFT code (115 atoms): 1,742 s on 16 vCPUs (AMD EPYC).", "PBEsol points that relax a cluster, with the search for lower states, in the DFT code, 2 runs (115 atoms): 699 to 1,221 s each on 16 vCPUs (Intel Xeon).", "rev-vdW-DF2 points that relax a cluster, with the search for lower states, in the DFT code, 2 runs (115 atoms): 1,046 to 1,197 s each on 16 vCPUs (Intel Xeon).", "r²SCAN+rVV10 single points of a cluster lifted off its slab, with the search for lower states, in the DFT code, 2 runs (3 atoms): 413 to 505 s each on 8 vCPUs (Intel Xeon)."]}